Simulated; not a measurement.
{"material": "Imma SiB₃(010) on P6₃mc KSnAs(10-10)", "family": "junctions of semiconductors and insulators", "design": {"substrate": "KSnAs", "film": "SiB3", "fit": 1}, "method": "One abrupt interface between two stoichiometric slabs in vacuum, at 0 K, with the film strained to the substrate. Indices are on the axes of each space group's standard setting. Each crystal was relaxed beforehand in r²SCAN+rVV10 in VASP. The learned potential PET-MAD ranked its faces and endings, and with D3 chose the arrangement, and but for magnetic metals and some other magnets set the film's thinning and inner displacements and each slab's far face, which DFT holds as they are. r²SCAN+rVV10 in our DFT code (PAW, 480 eV, dipole correction) relaxed up to 6 Å on each side of the interface, and the same atoms of each slab alone, for up to three pairs of endings. The values are those of the pair with the highest work of separation less the cost of its two cuts, which is the potential's less what the bare slabs gain in DFT. Band edges are those of the unstrained bulk crystals in HSE06, plus any spin–orbit shift from r²SCAN in VASP, lined up by the atoms' potentials in each slab's middle, and followed to the interface along any field there.", "check_against_measurements": {"summary": "The valence offsets were compared with published measurements on 103 pairs, whatever face was measured, and the conduction offsets on 40, many of them derived from measured gaps. They were 0.91 and 0.93 eV off (root mean square). Half of the valence offsets were within 0.38 eV, but 19 missed by over 1 eV, and the worst by 3.9 eV. Sorted afterwards, those with a face that is said to be made neutral by a partly filled plane, or with a warning of a field, did no better than predicting no change, and those with a gap of over 6 eV were about 1.2 eV off. The work and the dipole are unchecked. About a fifth of the library was added after this comparison: most of its magnets, ordered alloys and semimetals, every crystal of over 24 atoms, and those with Pr, Nd or a noble gas.", "properties": {"valence offset": {"bar": "missed, with a mean error in a change of 0.92 eV, against a bar of 0.35 and 1.76 for predicting no change", "least_change_taken_as_resolved": "0.95 eV"}, "conduction offset": {"bar": "missed, with a mean error in a change of 0.70 eV, against a bar of 0.35 and 1.42 for predicting no change", "least_change_taken_as_resolved": "0.95 eV"}}}, "known_limit": "Our DFT code often warns that a k-mesh, which is shifted off Γ, lacks the crystal's symmetry. For 107 bulk crystals with that warning, the HSE06 gaps were within 0.1 eV of VASP's. Its effect on the slabs is untested.", "warnings": ["Only those faces of SiB₃ that have small cells were tried, so it may have one of lower energy.", "Nothing tests how far the two crystals would react in time, or whether this interface could be grown. Other faces, endings or oxygen contents can give very different values."], "caution": "Some of these results are doubtful; see the notes after them.", "substrate": {"formula": "KSnAs", "space_group": "P6_3mc", "lattice_lengths_A": [4.12, 4.12, 12.69], "face": "(10-10)", "cells_in_the_ending": 1, "outer_planes_before_relaxing": "Sn, KAs at 1.2 Å, KAs at 2.4 Å (the cut goes through a plane of Sn₂, and leaves it partly filled, with Sn)", "on_the_relaxed_bare_face": "each element's outermost atom lies at a depth of 0.0 Å for K, 0.0 Å for Sn and 0.4 Å for As", "hse06_gap_eV": 0.86, "r2scan_rvv10_gap_without_spin_orbit_coupling_eV": 0.72, "spin_orbit_coupling_included": true, "bare_ionisation_energy_eV": 3.01, "bare_electron_affinity_eV": 2.15}, "film": {"formula": "SiB3", "space_group": "Imma", "lattice_lengths_A": [8.352, 12.542, 6.2], "face": "(010)", "cells_in_the_ending": 1, "outer_planes_before_relaxing": "Si₂, Si₂ at 1.2 Å, B₄ at 1.7 Å, B₄ at 2.2 Å (the cut goes through a plane of Si₄, and leaves it partly filled, with Si₂)", "on_the_relaxed_bare_face": "each element's outermost atom lies at a depth of 0.0 Å for Si and 1.2 Å for B", "note": "The lattice lengths are the unstrained crystal's, and the bare levels the strained film's.", "hse06_gap_eV": 2.19, "r2scan_rvv10_gap_without_spin_orbit_coupling_eV": 1.53, "spin_orbit_coupling_included": false, "bare_ionisation_energy_eV": 5.95, "bare_electron_affinity_eV": 3.77}, "fit": "2 cells of SiB₃(010) on 2 of KSnAs(10-10), with [100] along [1-210], in 104.6 Å² and 340 atoms; the film is strained by +2.3% and −1.4% in the plane and −0.1% along its normal", "values": {"valence_offset_eV": -1.63, "conduction_offset_eV": -0.3, "work_of_separation_J_per_m2": 1.18, "shortest_distance_across_A": 2.54, "interface_dipole_eV": 1.32, "alignment": "staggered (type II), with the lower conduction edge in SiB₃ and the higher valence edge in KSnAs"}, "standard_errors": {}, "definitions": {"valence_offset_eV": "The film's valence edge less the substrate's.", "conduction_offset_eV": "The film's conduction edge less the substrate's.", "work_of_separation_J_per_m2": "The energy to part the interface into two relaxed slabs, with the film still strained.", "shortest_distance_across_A": "The shortest distance between an atom of the substrate and one of the film.", "interface_dipole_eV": "How far joining raises the film's levels against the substrate's, from where a common vacuum level puts them."}, "search": ["the learned potential PET-MAD, with D3's dispersion, relaxed 32 placings, and has a work of separation of 1.20 J/m² for this one", "KSnAs ends, before relaxing and in one cell of its face, in Sn, KAs at 1.2 Å, KAs at 2.4 Å (the cut goes through a plane of Sn₂, and leaves it partly filled, with Sn)", "SiB₃ ends, before relaxing and in one cell of its face, in Si₂, Si₂ at 1.2 Å, B₄ at 1.7 Å, B₄ at 2.2 Å (the cut goes through a plane of Si₄, and leaves it partly filled, with Si₂)"], "other_endings": [], "bonding": "shortest distance across 2.54 Å (Si–Sn, the film's atom first); contacts within 1.17 times their covalent radii and 0.7 Å of both atoms' shortest: Si–Sn 1.9 per nm² at 2.54–2.56 Å, Si–As 1.9 per nm² at 2.56–2.63 Å, B–K 2.9 per nm² at 3.08–3.23 Å, Si–K 6.7 per nm² at 3.13–3.66 Å", "structure": {"cell_A": [[8.239, 0.0, 0.0], [0.0, 12.69, 0.0], [0.0, 0.0, 64.0]], "symbols": "Sn K As K As Sn Sn K As K As Sn Sn K As K As Sn Sn K As K As Sn Sn K As K As Sn Sn K As K As Sn Sn K As K As Sn Sn K As K As Sn Sn K As K As Sn Sn K As K As Sn Sn K As K As Sn Sn K As K As Sn Sn K As K As Sn Sn K As K As Sn Si Si Si Si B B B B B B B B B B B B B B B B B B B B B B B B Si Si Si Si Si Si Si Si B B B B B B B B B B B B B B B B B B B B B B B B Si Si Si Si Si Si Si Si B B B B B B B B B B B B B B B B B B B B B B B B Si Si Si Si Si Si Si Si B B B B B B B B B B B B B B B B B B B B B B B B Si Si Si Si Si Si Si Si B B B B B B B B B B B B B B B B B B B B B B B B Si Si Si Si Si Si Si Si B B B B B B B B B B B B B B B B B B B B B B B B Si Si Si Si Si Si Si Si B B B B B B B B B B B B B B B B B B B B B B B B Si Si Si Si Si Si Si Si B B B B B B B B B B B B B B B B B B B B B B B B Si Si Si Si", "substrate_atoms": 84, "positions_from_the_learned_potential_A": [[2.03, 10.26, 7.4], [4.11, 0.61, 7.44], [4.09, 8.61, 7.74], [2.04, 6.09, 8.58], [2.05, 2.59, 8.82], [0.01, 9.98, 10.14], [8.23, 3.63, 10.14], [2.06, 0.16, 11.12], [2.07, 8.62, 11.32], [0.0, 6.35, 12.5], [0.0, 2.27, 12.5], [2.06, 9.93, 13.69], [2.06, 3.59, 13.69], [4.12, 0.0, 14.88], [4.12, 8.61, 14.88], [2.06, 6.35, 16.07], [2.06, 2.27, 16.07], [0.0, 9.93, 17.26], [0.0, 3.59, 17.26], [2.06, 0.0, 18.45], [2.06, 8.61, 18.45], [0.0, 6.35, 19.64], [0.0, 2.27, 19.64], [2.06, 9.93, 20.82], [2.06, 3.59, 20.82], [4.12, 0.0, 22.01], [4.12, 8.61, 22.01], [2.06, 6.35, 23.2], [2.06, 2.27, 23.2], [0.0, 9.93, 24.39], [0.0, 3.59, 24.39], [2.06, 0.0, 25.58], [2.06, 8.61, 25.58], [0.01, 6.37, 26.69], [0.03, 2.23, 26.59], [1.93, 9.63, 28.22], [1.98, 3.59, 27.84], [4.1, 12.24, 28.95], [4.25, 8.81, 30.3], [1.82, 6.41, 30.82], [1.84, 1.81, 29.78], [0.23, 2.33, 32.03], [6.15, 10.26, 7.4], [8.23, 0.61, 7.44], [8.21, 8.61, 7.74], [6.16, 6.09, 8.58], [6.17, 2.59, 8.82], [4.13, 9.98, 10.14], [4.11, 3.63, 10.14], [6.18, 0.16, 11.12], [6.19, 8.62, 11.32], [4.12, 6.35, 12.5], [4.12, 2.27, 12.5], [6.18, 9.93, 13.69], [6.18, 3.59, 13.69], [8.24, 0.0, 14.88], [8.24, 8.61, 14.88], [6.18, 6.35, 16.07], [6.18, 2.27, 16.07], [4.12, 9.93, 17.26], [4.12, 3.59, 17.26], [6.18, 0.0, 18.45], [6.18, 8.61, 18.45], [4.12, 6.35, 19.64], [4.12, 2.27, 19.64], [6.18, 9.93, 20.82], [6.18, 3.59, 20.82], [8.24, 0.0, 22.01], [8.24, 8.61, 22.01], [6.18, 6.35, 23.2], [6.18, 2.27, 23.2], [4.12, 9.93, 24.39], [4.12, 3.59, 24.39], [6.18, 0.0, 25.58], [6.18, 8.61, 25.58], [4.15, 6.47, 27.13], [4.1, 2.28, 26.74], [6.26, 9.68, 28.17], [6.27, 3.57, 27.71], [7.89, 11.48, 30.81], [8.17, 8.32, 29.26], [6.93, 5.31, 30.62], [6.65, 1.92, 29.75], [4.25, 2.43, 30.67], [0.56, 10.83, 56.6], [8.05, 0.38, 56.59], [2.93, 10.36, 55.68], [5.7, 7.2, 55.68], [1.45, 0.85, 55.39], [5.24, 10.39, 55.23], [3.39, 0.83, 55.23], [7.17, 10.36, 55.4], [2.38, 8.61, 54.85], [6.24, 8.96, 54.85], [2.38, 12.12, 54.78], [6.24, 11.79, 54.78], [0.83, 8.19, 54.02], [4.9, 9.4, 53.8], [3.72, 8.16, 53.8], [7.79, 9.37, 54.02], [3.73, 12.58, 53.74], [7.8, 11.33, 53.96], [0.83, 12.57, 53.96], [4.89, 11.33, 53.75], [2.22, 8.65, 53.03], [6.4, 8.91, 53.03], [2.22, 12.14, 52.95], [6.4, 11.77, 52.95], [3.1, 7.23, 52.43], [7.34, 10.33, 52.53], [1.29, 7.24, 52.53], [5.52, 10.34, 52.43], [2.23, 10.39, 51.97], [6.4, 0.83, 51.97], [4.17, 7.62, 50.77], [4.47, 9.94, 50.77], [0.33, 7.62, 50.77], [0.06, 9.94, 50.77], [6.37, 0.83, 49.56], [2.26, 10.39, 49.56], [5.47, 10.33, 49.05], [1.33, 7.22, 49.05], [7.3, 10.34, 49.05], [3.17, 7.23, 49.05], [6.39, 11.76, 48.59], [2.25, 12.14, 48.59], [6.37, 8.92, 48.5], [2.26, 8.64, 48.5], [4.92, 11.34, 47.67], [0.8, 12.57, 47.66], [7.83, 11.34, 47.66], [3.71, 12.56, 47.67], [7.83, 9.39, 47.61], [3.71, 8.17, 47.62], [4.92, 9.39, 47.61], [0.8, 8.17, 47.61], [6.37, 11.81, 46.78], [2.26, 12.1, 46.78], [6.37, 8.97, 46.68], [2.26, 8.59, 46.68], [7.29, 10.4, 46.22], [3.18, 0.82, 46.23], [5.45, 10.4, 46.23], [1.35, 0.82, 46.23], [6.38, 7.21, 45.72], [2.25, 10.35, 45.71], [0.05, 10.8, 44.51], [0.35, 0.42, 44.51], [4.45, 10.8, 44.51], [4.18, 0.42, 44.51], [2.25, 10.35, 43.29], [6.38, 7.21, 43.3], [1.35, 0.82, 42.79], [5.45, 10.39, 42.79], [3.18, 0.82, 42.79], [7.29, 10.4, 42.79], [2.27, 8.59, 42.33], [6.37, 8.97, 42.33], [2.25, 12.1, 42.23], [6.38, 11.81, 42.24], [0.8, 8.17, 41.41], [4.92, 9.39, 41.4], [3.71, 8.17, 41.4], [7.83, 9.39, 41.41], [3.71, 12.56, 41.34], [7.83, 11.34, 41.35], [0.8, 12.57, 41.35], [4.92, 11.34, 41.34], [2.25, 8.64, 40.52], [6.38, 8.92, 40.52], [2.25, 12.14, 40.42], [6.38, 11.77, 40.42], [3.17, 7.23, 39.96], [7.3, 10.34, 39.97], [1.33, 7.22, 39.96], [5.47, 10.34, 39.96], [2.26, 10.38, 39.45], [6.37, 0.83, 39.45], [4.17, 7.62, 38.24], [4.47, 9.94, 38.24], [0.33, 7.62, 38.24], [0.06, 9.94, 38.25], [6.34, 0.82, 37.04], [2.27, 10.38, 37.04], [5.43, 10.32, 36.48], [1.38, 7.22, 36.57], [7.25, 10.35, 36.57], [3.2, 7.23, 36.49], [6.35, 11.76, 36.05], [2.24, 12.15, 36.08], [6.36, 8.92, 35.98], [2.27, 8.64, 35.98], [4.94, 11.31, 35.05], [0.76, 12.62, 35.2], [7.85, 11.35, 35.23], [3.68, 12.52, 35.1], [7.85, 9.41, 35.2], [3.68, 8.19, 35.01], [4.96, 9.37, 35.0], [0.78, 8.16, 35.2], [6.48, 11.76, 34.23], [2.14, 12.11, 34.27], [6.5, 8.95, 34.17], [2.13, 8.61, 34.17], [7.51, 10.38, 33.77], [3.1, 0.8, 33.7], [5.54, 10.35, 33.6], [1.3, 0.9, 33.78], [6.97, 7.19, 33.35], [1.74, 10.38, 33.32], [4.05, 10.57, 32.12], [4.32, 0.35, 32.16], [0.56, 4.48, 56.6], [8.05, 6.73, 56.59], [2.93, 4.02, 55.68], [5.7, 0.85, 55.68], [1.45, 7.19, 55.39], [5.24, 4.04, 55.23], [3.39, 7.17, 55.23], [7.17, 4.02, 55.4], [2.38, 2.26, 54.85], [6.24, 2.61, 54.85], [2.38, 5.77, 54.78], [6.24, 5.45, 54.78], [0.83, 1.84, 54.02], [4.9, 3.06, 53.8], [3.72, 1.82, 53.8], [7.79, 3.02, 54.02], [3.73, 6.24, 53.74], [7.8, 4.99, 53.96], [0.83, 6.23, 53.96], [4.89, 4.99, 53.75], [2.22, 2.31, 53.03], [6.4, 2.57, 53.03], [2.22, 5.8, 52.95], [6.4, 5.42, 52.95], [3.1, 0.89, 52.43], [7.34, 3.98, 52.53], [1.29, 0.89, 52.53], [5.52, 3.99, 52.43], [2.23, 4.04, 51.97], [6.4, 7.17, 51.97], [4.17, 1.28, 50.77], [4.47, 3.59, 50.77], [0.33, 1.28, 50.77], [0.06, 3.59, 50.77], [6.37, 7.18, 49.56], [2.26, 4.04, 49.56], [5.47, 3.99, 49.05], [1.33, 0.88, 49.05], [7.3, 4.0, 49.05], [3.17, 0.88, 49.05], [6.39, 5.42, 48.59], [2.25, 5.8, 48.59], [6.37, 2.58, 48.5], [2.26, 2.29, 48.5], [4.92, 5.0, 47.67], [0.8, 6.22, 47.66], [7.83, 4.99, 47.66], [3.71, 6.22, 47.67], [7.83, 3.05, 47.61], [3.71, 1.82, 47.62], [4.92, 3.05, 47.61], [0.8, 1.83, 47.61], [6.37, 5.47, 46.78], [2.26, 5.75, 46.78], [6.37, 2.63, 46.68], [2.26, 2.25, 46.68], [7.29, 4.06, 46.22], [3.18, 7.17, 46.23], [5.45, 4.05, 46.23], [1.35, 7.16, 46.23], [6.38, 0.87, 45.72], [2.25, 4.0, 45.71], [0.05, 4.45, 44.51], [0.35, 6.77, 44.51], [4.45, 4.45, 44.51], [4.18, 6.76, 44.51], [2.25, 4.01, 43.29], [6.38, 0.87, 43.3], [1.35, 7.16, 42.79], [5.45, 4.05, 42.79], [3.18, 7.17, 42.79], [7.29, 4.06, 42.79], [2.27, 2.25, 42.33], [6.37, 2.63, 42.33], [2.25, 5.75, 42.23], [6.38, 5.47, 42.24], [0.8, 1.83, 41.41], [4.92, 3.05, 41.4], [3.71, 1.82, 41.4], [7.83, 3.05, 41.41], [3.71, 6.22, 41.34], [7.83, 4.99, 41.35], [0.8, 6.22, 41.35], [4.92, 5.0, 41.34], [2.25, 2.29, 40.52], [6.38, 2.58, 40.52], [2.25, 5.8, 40.42], [6.38, 5.42, 40.42], [3.17, 0.88, 39.96], [7.3, 4.0, 39.97], [1.33, 0.88, 39.96], [5.47, 3.99, 39.96], [2.26, 4.04, 39.45], [6.37, 7.18, 39.45], [4.17, 1.28, 38.24], [4.47, 3.59, 38.24], [0.33, 1.28, 38.24], [0.06, 3.59, 38.25], [6.36, 7.18, 37.03], [2.29, 4.05, 37.04], [5.43, 4.01, 36.51], [1.36, 0.89, 36.57], [7.26, 3.98, 36.56], [3.19, 0.86, 36.52], [6.38, 5.42, 36.06], [2.28, 5.8, 36.05], [6.34, 2.58, 36.01], [2.28, 2.3, 36.02], [4.94, 5.03, 35.08], [0.78, 6.21, 35.23], [7.86, 4.93, 35.2], [3.68, 6.25, 35.05], [7.82, 3.03, 35.16], [3.71, 1.82, 35.09], [4.91, 3.06, 35.08], [0.8, 1.84, 35.17], [6.48, 5.44, 34.25], [2.14, 5.79, 34.23], [6.36, 2.59, 34.22], [2.25, 2.28, 34.23], [7.32, 3.96, 33.77], [3.09, 7.21, 33.61], [5.52, 4.07, 33.67], [1.12, 7.18, 33.78], [6.29, 0.81, 33.29], [2.26, 4.05, 33.28], [4.24, 4.52, 32.12], [4.61, 7.05, 32.15]], "relaxed_positions_A": [[2.03, 10.26, 7.4], [4.11, 0.61, 7.44], [4.09, 8.61, 7.74], [2.04, 6.09, 8.58], [2.05, 2.59, 8.82], [0.01, 9.98, 10.14], [8.23, 3.63, 10.14], [2.06, 0.16, 11.12], [2.07, 8.62, 11.32], [0.0, 6.35, 12.5], [0.0, 2.27, 12.5], [2.06, 9.93, 13.69], [2.06, 3.59, 13.69], [4.12, 0.0, 14.88], [4.12, 8.61, 14.88], [2.06, 6.35, 16.07], [2.06, 2.27, 16.07], [0.0, 9.93, 17.26], [0.0, 3.59, 17.26], [2.06, 0.0, 18.45], [2.06, 8.61, 18.45], [0.0, 6.35, 19.64], [0.0, 2.27, 19.64], [2.06, 9.93, 20.82], [2.06, 3.59, 20.82], [4.12, 0.0, 22.01], [4.12, 8.61, 22.01], [2.06, 6.35, 23.2], [2.06, 2.27, 23.2], [0.0, 9.93, 24.39], [0.0, 3.59, 24.39], [2.06, 0.0, 25.58], [2.06, 8.61, 25.58], [0.01, 6.44, 26.69], [0.04, 2.2, 26.6], [1.92, 9.65, 28.21], [1.95, 3.64, 27.83], [4.1, 12.25, 28.91], [4.24, 8.83, 30.23], [1.81, 6.55, 30.86], [1.85, 1.8, 29.74], [0.24, 2.31, 31.89], [6.15, 10.26, 7.4], [8.23, 0.61, 7.44], [8.21, 8.61, 7.74], [6.16, 6.09, 8.58], [6.17, 2.59, 8.82], [4.13, 9.98, 10.14], [4.11, 3.63, 10.14], [6.18, 0.16, 11.12], [6.19, 8.62, 11.32], [4.12, 6.35, 12.5], [4.12, 2.27, 12.5], [6.18, 9.93, 13.69], [6.18, 3.59, 13.69], [8.24, 0.0, 14.88], [8.24, 8.61, 14.88], [6.18, 6.35, 16.07], [6.18, 2.27, 16.07], [4.12, 9.93, 17.26], [4.12, 3.59, 17.26], [6.18, 0.0, 18.45], [6.18, 8.61, 18.45], [4.12, 6.35, 19.64], [4.12, 2.27, 19.64], [6.18, 9.93, 20.82], [6.18, 3.59, 20.82], [8.24, 0.0, 22.01], [8.24, 8.61, 22.01], [6.18, 6.35, 23.2], [6.18, 2.27, 23.2], [4.12, 9.93, 24.39], [4.12, 3.59, 24.39], [6.18, 0.0, 25.58], [6.18, 8.61, 25.58], [4.14, 6.49, 27.11], [4.1, 2.28, 26.79], [6.26, 9.71, 28.13], [6.3, 3.6, 27.67], [7.91, 11.45, 30.77], [8.15, 8.37, 29.31], [6.96, 5.37, 30.5], [6.67, 1.89, 29.72], [4.26, 2.41, 30.64], [0.55, 10.82, 56.63], [8.05, 0.38, 56.63], [2.92, 10.36, 55.71], [5.69, 7.2, 55.71], [1.44, 0.85, 55.43], [5.23, 10.39, 55.27], [3.38, 0.83, 55.27], [7.17, 10.36, 55.43], [2.38, 8.6, 54.89], [6.23, 8.95, 54.88], [2.37, 12.11, 54.81], [6.24, 11.79, 54.81], [0.82, 8.19, 54.06], [4.89, 9.4, 53.83], [3.72, 8.16, 53.83], [7.78, 9.37, 54.06], [3.72, 12.58, 53.78], [7.79, 11.33, 54.0], [0.82, 12.57, 54.0], [4.89, 11.33, 53.78], [2.22, 8.65, 53.06], [6.39, 8.91, 53.06], [2.22, 12.14, 52.98], [6.4, 11.77, 52.99], [3.09, 7.23, 52.46], [7.33, 10.32, 52.56], [1.28, 7.23, 52.56], [5.52, 10.33, 52.47], [2.22, 10.38, 52.01], [6.4, 0.83, 52.01], [4.16, 7.62, 50.81], [4.46, 9.94, 50.81], [0.32, 7.62, 50.8], [0.05, 9.93, 50.81], [6.36, 0.83, 49.59], [2.25, 10.38, 49.6], [5.46, 10.33, 49.09], [1.32, 7.22, 49.08], [7.3, 10.34, 49.09], [3.16, 7.23, 49.09], [6.38, 11.76, 48.63], [2.24, 12.14, 48.63], [6.37, 8.92, 48.53], [2.25, 8.64, 48.53], [4.91, 11.34, 47.71], [0.79, 12.56, 47.7], [7.82, 11.34, 47.7], [3.7, 12.56, 47.71], [7.82, 9.39, 47.64], [3.71, 8.16, 47.65], [4.91, 9.39, 47.65], [0.8, 8.17, 47.64], [6.37, 11.81, 46.81], [2.25, 12.09, 46.81], [6.36, 8.97, 46.72], [2.26, 8.59, 46.72], [7.28, 10.4, 46.26], [3.18, 0.82, 46.26], [5.44, 10.39, 46.26], [1.34, 0.82, 46.26], [6.37, 7.21, 45.75], [2.25, 10.35, 45.75], [0.04, 10.79, 44.54], [0.34, 0.42, 44.54], [4.44, 10.8, 44.54], [4.17, 0.42, 44.54], [2.24, 10.35, 43.33], [6.37, 7.21, 43.33], [1.34, 0.81, 42.82], [5.44, 10.39, 42.82], [3.18, 0.82, 42.82], [7.28, 10.4, 42.83], [2.26, 8.59, 42.36], [6.36, 8.97, 42.36], [2.25, 12.1, 42.27], [6.37, 11.81, 42.27], [0.8, 8.17, 41.44], [4.91, 9.39, 41.43], [3.71, 8.16, 41.43], [7.82, 9.39, 41.44], [3.7, 12.56, 41.38], [7.83, 11.34, 41.39], [0.79, 12.56, 41.39], [4.92, 11.34, 41.38], [2.25, 8.64, 40.55], [6.37, 8.92, 40.55], [2.24, 12.14, 40.46], [6.38, 11.76, 40.46], [3.16, 7.23, 40.0], [7.3, 10.34, 40.0], [1.32, 7.22, 40.0], [5.46, 10.33, 40.0], [2.25, 10.38, 39.49], [6.37, 0.83, 39.48], [4.16, 7.62, 38.28], [4.46, 9.94, 38.28], [0.32, 7.62, 38.28], [0.05, 9.93, 38.28], [6.33, 0.82, 37.06], [2.26, 10.38, 37.06], [5.42, 10.33, 36.52], [1.36, 7.21, 36.6], [7.26, 10.35, 36.6], [3.2, 7.22, 36.52], [6.35, 11.75, 36.08], [2.24, 12.14, 36.1], [6.36, 8.93, 36.01], [2.26, 8.63, 36.01], [4.93, 11.31, 35.09], [0.76, 12.6, 35.23], [7.84, 11.34, 35.25], [3.68, 12.52, 35.13], [7.85, 9.41, 35.21], [3.68, 8.19, 35.04], [4.94, 9.37, 35.04], [0.78, 8.16, 35.21], [6.47, 11.76, 34.26], [2.15, 12.08, 34.29], [6.48, 8.95, 34.19], [2.14, 8.61, 34.19], [7.48, 10.38, 33.79], [3.11, 0.78, 33.72], [5.52, 10.35, 33.63], [1.31, 0.87, 33.81], [6.89, 7.2, 33.28], [1.79, 10.37, 33.27], [4.03, 10.56, 32.11], [4.31, 0.35, 32.13], [0.55, 4.48, 56.63], [8.05, 6.73, 56.63], [2.92, 4.01, 55.71], [5.69, 0.85, 55.71], [1.44, 7.19, 55.43], [5.23, 4.04, 55.27], [3.38, 7.17, 55.27], [7.17, 4.02, 55.43], [2.38, 2.26, 54.89], [6.23, 2.61, 54.88], [2.37, 5.77, 54.81], [6.24, 5.44, 54.81], [0.82, 1.84, 54.06], [4.89, 3.05, 53.83], [3.72, 1.81, 53.83], [7.78, 3.02, 54.06], [3.72, 6.23, 53.78], [7.79, 4.98, 54.0], [0.82, 6.22, 54.0], [4.89, 4.98, 53.78], [2.22, 2.3, 53.06], [6.39, 2.57, 53.06], [2.22, 5.79, 52.98], [6.4, 5.42, 52.99], [3.09, 0.88, 52.46], [7.33, 3.98, 52.56], [1.28, 0.89, 52.56], [5.52, 3.99, 52.47], [2.22, 4.04, 52.01], [6.4, 7.17, 52.01], [4.16, 1.28, 50.81], [4.46, 3.59, 50.81], [0.32, 1.28, 50.8], [0.05, 3.59, 50.81], [6.36, 7.18, 49.59], [2.25, 4.04, 49.6], [5.46, 3.99, 49.09], [1.32, 0.87, 49.08], [7.3, 3.99, 49.09], [3.16, 0.88, 49.09], [6.38, 5.42, 48.63], [2.24, 5.8, 48.63], [6.37, 2.58, 48.53], [2.25, 2.29, 48.53], [4.91, 5.0, 47.71], [0.79, 6.22, 47.7], [7.82, 4.99, 47.7], [3.7, 6.22, 47.71], [7.82, 3.04, 47.64], [3.71, 1.82, 47.65], [4.91, 3.05, 47.65], [0.8, 1.82, 47.64], [6.37, 5.46, 46.81], [2.25, 5.75, 46.81], [6.36, 2.63, 46.72], [2.26, 2.25, 46.72], [7.28, 4.05, 46.26], [3.18, 7.17, 46.26], [5.44, 4.05, 46.26], [1.34, 7.16, 46.26], [6.37, 0.87, 45.75], [2.25, 4.0, 45.75], [0.04, 4.45, 44.54], [0.34, 6.76, 44.54], [4.44, 4.45, 44.54], [4.17, 6.76, 44.54], [2.24, 4.0, 43.33], [6.37, 0.87, 43.33], [1.34, 7.16, 42.82], [5.44, 4.05, 42.82], [3.18, 7.17, 42.82], [7.28, 4.05, 42.83], [2.26, 2.24, 42.36], [6.36, 2.62, 42.36], [2.25, 5.75, 42.27], [6.37, 5.46, 42.27], [0.8, 1.82, 41.44], [4.91, 3.05, 41.43], [3.71, 1.82, 41.43], [7.82, 3.04, 41.44], [3.7, 6.22, 41.38], [7.83, 4.99, 41.39], [0.79, 6.22, 41.39], [4.92, 5.0, 41.38], [2.25, 2.29, 40.55], [6.37, 2.58, 40.55], [2.24, 5.8, 40.46], [6.38, 5.42, 40.46], [3.16, 0.88, 40.0], [7.3, 3.99, 40.0], [1.32, 0.88, 40.0], [5.46, 3.99, 40.0], [2.25, 4.04, 39.49], [6.37, 7.17, 39.48], [4.16, 1.28, 38.28], [4.46, 3.59, 38.28], [0.32, 1.28, 38.28], [0.05, 3.59, 38.28], [6.35, 7.18, 37.06], [2.28, 4.05, 37.07], [5.42, 4.01, 36.53], [1.35, 0.88, 36.6], [7.27, 3.99, 36.59], [3.19, 0.86, 36.54], [6.37, 5.42, 36.09], [2.27, 5.8, 36.08], [6.34, 2.58, 36.04], [2.27, 2.28, 36.04], [4.93, 5.03, 35.11], [0.78, 6.21, 35.24], [7.85, 4.95, 35.22], [3.68, 6.24, 35.08], [7.82, 3.03, 35.18], [3.7, 1.81, 35.11], [4.9, 3.06, 35.1], [0.79, 1.83, 35.18], [6.46, 5.47, 34.27], [2.15, 5.79, 34.25], [6.36, 2.59, 34.23], [2.25, 2.26, 34.24], [7.29, 3.99, 33.82], [3.11, 7.2, 33.65], [5.49, 4.08, 33.69], [1.14, 7.18, 33.8], [6.25, 0.8, 33.32], [2.29, 4.04, 33.29], [4.25, 4.52, 32.09], [4.63, 7.05, 32.14]], "largest_force_eV_per_A": 0.05}, "notes_on_the_results": {"warnings": ["Alone, the slab of KSnAs has states deep in its gap, as a face that isn't fully reconstructed does. Its bare levels, the dipole and the work may therefore be far from a real surface's, and so may the line-up where the crystals hardly bond.", "SiB₃'s bare levels, and so the dipole, are those of its partly filled plane, and may be far from a real surface's. So may the line-up, where the crystals hardly bond.", "The joined cell has next to no gap in r²SCAN, so the offsets depend on how the states there are filled.", "The joined cell has rearranged, moving an atom of K in KSnAs by 2.1 Å, and another search could end elsewhere."]}, "run_times": ["structure search with the learned potential PET-MAD and D3 (340 atoms): 1,075 s on 16 vCPUs (Intel Xeon).", "r²SCAN+rVV10 potentials and edges of a bulk crystal in our DFT code, 2 runs (6 to 32 atoms): 12 to 14 s each on 16 vCPUs (AMD EPYC, Intel Xeon).", "HSE06 band edges of a bulk crystal in our DFT code, 2 runs (6 to 32 atoms): 14 to 16 s each on 16 vCPUs (AMD EPYC, Intel Xeon).", "r²SCAN+rVV10 relaxation of a slab in our DFT code, 3 runs (84 to 340 atoms): 171 to 1,005 s each on 16 vCPUs (Intel Xeon).", "r²SCAN+rVV10 single point of a slab in our DFT code, 3 runs (84 to 340 atoms): 135 to 951 s each on 16 vCPUs (Intel Xeon)."]}